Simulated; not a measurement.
{"material": "P6₃/mmc Hf(10-11) on F-43m CdSe(110)", "family": "metals on semiconductors and insulators", "design": {"substrate": "CdSe F-43m", "film": "Hf", "fit": 1}, "method": "One abrupt interface between two stoichiometric slabs in vacuum, at 0 K, with the film strained to the substrate. Indices are on the axes of each space group's standard setting. Each crystal was relaxed beforehand in r²SCAN+rVV10 in VASP. The learned potential PET-MAD ranked its faces and endings, and with D3 chose the arrangement, and but for magnetic metals and some other magnets set the film's thinning and inner displacements and each slab's far face, which DFT holds as they are. r²SCAN+rVV10 in our DFT code (PAW, 480 eV, dipole correction) relaxed up to 6 Å on each side of the interface, and the same atoms of each slab alone, for up to three pairs of endings. The values are those of the pair with the highest work of separation less the cost of its two cuts, which is the potential's less what the bare slabs gain in DFT. Band edges are those of the unstrained bulk crystals in HSE06, plus any spin–orbit shift from r²SCAN in VASP, lined up by the atoms' potentials in each slab's middle, and followed to the interface along any field there.", "check_against_measurements": {"summary": "The barriers were compared with published measurements on 249 pairs, whatever face was measured and with a pair's two barriers related by its measured gap, and were 0.45 eV off for electrons and 0.53 for holes (root mean square), with the largest misses on wide gaps. Their differences between two substrates under one metal beat predicting none, though for electrons only narrowly without the gaps of over 5 eV, but those between two metals on one substrate didn't: they were 0.44 eV off against 0.38, though 70% of those measured at 0.2 eV or more had the right sign. The works were compared with those of 62 pairs, mostly from liquid drops on ceramics or glass and then raised by 28% (the median by which the solid metals' calculated surface energies exceed their liquids' measured surface tensions), and were 0.76 J/m² too high on average, most of all on nitrides, SiC and diamond, and their differences were worse than predicting none (1.04 against 0.54 J/m²). The dipole is unchecked. Where two metals' barriers were calculated to differ by 0.65 eV or more, the measured difference was typically a third of that, so a ranking of metals is the calculation's, and may not hold in real contacts. The 25 electron barriers that were calculated at 0.6 eV or less, with 1.5 eV or more for holes, were 0.5 eV too low on average. About a fifth of the library was added after this comparison: most of its magnets, ordered alloys and semimetals, every crystal of over 24 atoms, and those with Pr, Nd or a noble gas. Eleven electron barriers with those metals, seven of them Cr's, were then 0.77 eV off, or 0.43 without Cr on BN, which was 2.2 eV too low. Three more were stopped unfinished.", "properties": {"electron barrier": {"bar": "missed, with an error in a change of substrate of 0.63 eV, against a bar of 0.40 and 1.31 for predicting no change", "least_change_taken_as_resolved": "0.65 eV"}, "hole barrier": {"bar": "missed, with an error in a change of substrate of 0.80 eV, against a bar of 0.40 and 1.71 for predicting no change", "least_change_taken_as_resolved": "0.8 eV"}}, "failed": {"a barrier's change between two metals on one substrate": "an error of 0.44 eV, against a bar of 0.40 and 0.38 for predicting no change", "work of separation": "an error in a change of 1.04 J/m², against a bar of 0.45 and 0.54 for predicting no change"}}, "known_limit": "Against measurements of liquid metals on crystals with a gap, this method's works of separation did worse than predicting no change. They are those of ideal, clean faces, and can be many times the measured ones, above all on diamond, SiC and nitrides. Our DFT code often warns that a k-mesh, which is shifted off Γ, lacks the crystal's symmetry. For 107 bulk crystals with that warning, the HSE06 gaps were within 0.1 eV of VASP's. Its effect on the slabs is untested.", "warnings": ["Nothing tests how far the two crystals would react in time, or whether this interface could be grown. Other faces, endings or oxygen contents can give very different values."], "caution": "Some of these results are doubtful; see the notes after them.", "substrate": {"formula": "CdSe", "space_group": "F-43m", "lattice_lengths_A": [6.111, 6.111, 6.111], "face": "(110)", "cells_in_the_ending": 1, "outer_planes_before_relaxing": "CdSe, CdSe at 2.2 Å", "on_the_relaxed_bare_face": "each element's outermost atom lies at a depth of 0.0 Å for Se and 0.7 Å for Cd", "hse06_gap_eV": 1.39, "r2scan_rvv10_gap_without_spin_orbit_coupling_eV": 1.01, "spin_orbit_coupling_included": true, "bare_ionisation_energy_eV": 6.18, "bare_electron_affinity_eV": 4.79}, "film": {"formula": "Hf", "space_group": "P6_3/mmc", "lattice_lengths_A": [3.183, 3.183, 5.022], "face": "(10-11)", "cells_in_the_ending": 1, "outer_planes_before_relaxing": "Hf, Hf at 0.4 Å, Hf at 2.4 Å, Hf at 2.8 Å", "note": "The lattice lengths are the unstrained crystal's, and the bare levels the strained film's.", "bare_work_function_eV": 4.14}, "fit": "6 cells of Hf(10-11) on 4 of CdSe(110), with [1-10-1] along [1-1-2], in 105.6 Å² and 148 atoms; the film is strained by +0.5% and −3.9% in the plane and +1.3% along its normal", "values": {"electron_barrier_eV": -0.42, "hole_barrier_eV": 1.81, "work_of_separation_J_per_m2": 2.26, "shortest_distance_across_A": 2.6, "interface_dipole_eV": -0.24}, "standard_errors": {"electron_barrier_eV": 0.42, "hole_barrier_eV": 0.42, "interface_dipole_eV": 0.42}, "definitions": {"electron_barrier_eV": "The substrate's conduction edge less the Fermi level.", "hole_barrier_eV": "The Fermi level less the substrate's valence edge.", "work_of_separation_J_per_m2": "The energy to part the interface into two relaxed slabs, with the film still strained.", "shortest_distance_across_A": "The shortest distance between an atom of the substrate and one of the film.", "interface_dipole_eV": "How far joining raises the film's levels against the substrate's, from where a common vacuum level puts them.", "standard_errors": "Rough allowances for tied endings, a field in a slab, charge in r²SCAN's bands or a semimetal's gap on the k-mesh. They aren't statistical, and leave out the method's own error."}, "search": ["the learned potential PET-MAD, with D3's dispersion, relaxed 32 placings, and has a work of separation of 2.32 J/m² for this one", "CdSe ends, before relaxing and in one cell of its face, in CdSe, CdSe at 2.2 Å", "Hf ends, before relaxing and in one cell of its face, in Hf, Hf at 0.4 Å, Hf at 2.4 Å, Hf at 2.8 Å"], "other_endings": [], "bonding": "shortest distance across 2.60 Å (Hf–Se, the film's atom first); contacts within 1.17 times their covalent radii and 0.7 Å of both atoms' shortest: Hf–Se 13.3 per nm² at 2.60–3.03 Å, Hf–Cd 13.3 per nm² at 2.88–3.31 Å", "structure": {"cell_A": [[4.321, 6.111, 0.0], [-12.963, 6.111, 0.0], [0.0, 0.0, 48.0]], "symbols": "Cd Se Cd Se Cd Se Cd Se Cd Se Cd Se Cd Se Cd Se Cd Se Cd Se Cd Se Cd Se Cd Se Cd Se Cd Se Cd Se Cd Se Cd Se Cd Se Cd Se Cd Se Cd Se Cd Se Cd Se Cd Se Cd Se Cd Se Cd Se Cd Se Cd Se Cd Se Cd Se Cd Se Cd Se Cd Se Cd Se Cd Se Cd Se Cd Se Cd Se Cd Se Cd Se Cd Se Cd Se Hf Hf Hf Hf Hf Hf Hf Hf Hf Hf Hf Hf Hf Hf Hf Hf Hf Hf Hf Hf Hf Hf Hf Hf Hf Hf Hf Hf Hf Hf Hf Hf Hf Hf Hf Hf Hf Hf Hf Hf Hf Hf Hf Hf Hf Hf Hf Hf Hf Hf Hf Hf Hf Hf Hf Hf Hf Hf Hf Hf", "substrate_atoms": 88, "positions_from_the_learned_potential_A": [[-8.64, 6.59, 7.7], [-6.48, 7.8, 6.97], [-6.48, 9.18, 9.19], [-8.64, 10.71, 9.36], [-8.64, 6.15, 11.52], [-6.48, 7.68, 11.43], [-6.48, 9.17, 13.62], [-8.64, 10.69, 13.62], [-8.64, 6.11, 15.78], [-6.48, 7.64, 15.78], [-6.48, 9.17, 17.94], [-8.64, 10.69, 17.94], [-8.64, 6.11, 20.1], [-6.48, 7.64, 20.1], [-6.48, 9.17, 22.26], [-8.64, 10.69, 22.26], [-8.58, 6.23, 24.29], [-6.43, 7.72, 24.49], [-6.48, 9.48, 26.43], [-8.74, 10.79, 26.48], [-8.18, 5.57, 28.88], [-6.43, 9.11, 29.12], [-4.32, 6.59, 7.7], [-2.15, 7.8, 6.97], [-6.48, 3.07, 9.19], [-8.64, 4.6, 9.36], [-4.32, 6.15, 11.52], [-2.16, 7.68, 11.43], [-6.48, 3.06, 13.62], [-8.64, 4.58, 13.62], [-4.32, 6.11, 15.78], [-2.16, 7.64, 15.78], [-6.48, 3.06, 17.94], [-8.64, 4.58, 17.94], [-4.32, 6.11, 20.1], [-2.16, 7.64, 20.1], [-6.48, 3.06, 22.26], [-8.64, 4.58, 22.26], [-4.33, 6.09, 24.4], [-2.18, 7.61, 24.47], [-2.28, 9.08, 26.63], [-8.56, 4.72, 26.45], [-4.86, 5.69, 28.74], [-2.83, 8.32, 29.28], [0.0, 0.48, 7.7], [-10.8, 7.8, 6.97], [2.17, 3.07, 9.19], [0.0, 4.6, 9.36], [0.01, 0.04, 11.52], [-10.8, 7.68, 11.43], [2.16, 3.06, 13.62], [-0.0, 4.58, 13.62], [0.0, 0.0, 15.78], [-10.8, 7.64, 15.78], [2.16, 3.06, 17.94], [-0.0, 4.58, 17.94], [0.0, 0.0, 20.1], [-10.8, 7.64, 20.1], [2.16, 3.06, 22.26], [-0.0, 4.58, 22.26], [-0.09, 0.08, 24.31], [-10.82, 7.6, 24.43], [-10.75, 9.07, 26.57], [0.11, 4.59, 26.46], [3.45, 5.27, 28.9], [-10.52, 7.89, 29.09], [0.0, 6.59, 7.7], [-2.15, 1.69, 6.97], [-2.16, 3.07, 9.19], [-4.32, 4.6, 9.36], [0.01, 6.15, 11.52], [-2.16, 1.57, 11.43], [-2.16, 3.06, 13.62], [-4.32, 4.58, 13.62], [0.0, 6.11, 15.78], [-2.16, 1.53, 15.78], [-2.16, 3.06, 17.94], [-4.32, 4.58, 17.94], [-0.0, 6.11, 20.1], [-2.16, 1.53, 20.1], [-2.16, 3.06, 22.26], [-4.32, 4.58, 22.26], [0.02, 6.16, 24.34], [-2.19, 1.62, 24.51], [-2.09, 3.14, 26.67], [-4.38, 4.46, 26.51], [0.39, 5.94, 28.66], [-1.57, 2.56, 29.3], [-2.92, 5.15, 41.03], [0.01, 6.06, 40.67], [-2.1, 7.01, 38.74], [-3.54, 1.78, 38.28], [-0.53, 5.85, 36.22], [-3.41, 6.7, 35.84], [0.36, 7.7, 33.75], [-1.83, 5.52, 33.37], [-3.86, 6.49, 31.38], [-1.0, 7.41, 31.03], [-9.41, 8.21, 41.03], [-6.47, 9.11, 40.67], [-8.58, 10.06, 38.74], [-10.02, 4.84, 38.28], [-7.01, 8.9, 36.22], [-9.89, 9.76, 35.84], [-6.14, 10.75, 33.75], [-8.33, 8.58, 33.28], [-10.4, 9.59, 31.26], [-7.52, 10.54, 31.04], [-3.65, 8.21, 41.03], [-5.03, 3.0, 40.67], [-7.14, 3.95, 38.74], [-4.26, 4.84, 38.28], [-5.57, 2.79, 36.22], [-4.13, 9.76, 35.84], [-4.71, 4.66, 33.77], [-2.55, 8.58, 33.42], [-4.58, 9.52, 31.21], [-6.02, 4.27, 31.02], [2.84, 5.15, 41.03], [-11.51, 6.06, 40.67], [-0.66, 0.9, 38.74], [-10.74, 7.89, 38.28], [-12.06, 5.85, 36.22], [2.36, 6.7, 35.84], [-11.19, 7.72, 33.68], [3.92, 5.55, 33.38], [1.87, 6.51, 31.2], [0.42, 1.38, 30.84], [-8.69, 5.15, 41.03], [-5.75, 6.06, 40.67], [-7.86, 7.01, 38.74], [-4.98, 7.89, 38.28], [-6.29, 5.85, 36.22], [-9.17, 6.7, 35.84], [-5.43, 7.73, 33.72], [-7.58, 5.5, 33.38], [-9.64, 6.5, 31.32], [-6.75, 7.27, 30.96], [-2.2, 2.1, 41.03], [0.73, 3.0, 40.67], [-1.38, 3.95, 38.74], [1.5, 4.84, 38.28], [0.19, 2.79, 36.22], [-2.69, 3.64, 35.84], [1.07, 4.69, 33.78], [-1.11, 2.48, 33.4], [-3.16, 3.45, 31.3], [-0.29, 4.36, 31.09]], "relaxed_positions_A": [[-8.64, 6.59, 7.7], [-6.48, 7.8, 6.97], [-6.48, 9.18, 9.19], [-8.64, 10.71, 9.36], [-8.64, 6.15, 11.52], [-6.48, 7.68, 11.43], [-6.48, 9.17, 13.62], [-8.64, 10.69, 13.62], [-8.64, 6.11, 15.78], [-6.48, 7.64, 15.78], [-6.48, 9.17, 17.94], [-8.64, 10.69, 17.94], [-8.64, 6.11, 20.1], [-6.48, 7.64, 20.1], [-6.48, 9.17, 22.26], [-8.64, 10.69, 22.26], [-8.57, 6.24, 24.3], [-6.42, 7.74, 24.5], [-6.48, 9.5, 26.49], [-8.76, 10.78, 26.47], [-8.11, 5.55, 28.91], [-6.48, 9.05, 29.15], [-4.32, 6.59, 7.7], [-2.15, 7.8, 6.97], [-6.48, 3.07, 9.19], [-8.64, 4.6, 9.36], [-4.32, 6.15, 11.52], [-2.16, 7.68, 11.43], [-6.48, 3.06, 13.62], [-8.64, 4.58, 13.62], [-4.32, 6.11, 15.78], [-2.16, 7.64, 15.78], [-6.48, 3.06, 17.94], [-8.64, 4.58, 17.94], [-4.32, 6.11, 20.1], [-2.16, 7.64, 20.1], [-6.48, 3.06, 22.26], [-8.64, 4.58, 22.26], [-4.35, 6.09, 24.43], [-2.19, 7.6, 24.45], [-2.31, 9.04, 26.67], [-8.56, 4.74, 26.45], [-4.45, 5.29, 28.83], [-2.86, 8.39, 29.28], [0.0, 0.48, 7.7], [-10.8, 7.8, 6.97], [2.17, 3.07, 9.19], [0.0, 4.6, 9.36], [0.01, 0.04, 11.52], [-10.8, 7.68, 11.43], [2.16, 3.06, 13.62], [0.0, 4.58, 13.62], [0.0, 0.0, 15.78], [-10.8, 7.64, 15.78], [2.16, 3.06, 17.94], [0.0, 4.58, 17.94], [0.0, 0.0, 20.1], [-10.8, 7.64, 20.1], [2.16, 3.06, 22.26], [0.0, 4.58, 22.26], [-0.08, 0.08, 24.33], [-10.82, 7.61, 24.4], [-10.76, 9.03, 26.6], [0.08, 4.54, 26.44], [3.38, 5.28, 28.9], [-10.51, 7.94, 29.1], [0.0, 6.59, 7.7], [-2.15, 1.69, 6.97], [-2.16, 3.07, 9.19], [-4.32, 4.6, 9.36], [0.01, 6.15, 11.52], [-2.16, 1.57, 11.43], [-2.16, 3.06, 13.62], [-4.32, 4.58, 13.62], [0.0, 6.11, 15.78], [-2.16, 1.53, 15.78], [-2.16, 3.06, 17.94], [-4.32, 4.58, 17.94], [0.0, 6.11, 20.1], [-2.16, 1.53, 20.1], [-2.16, 3.06, 22.26], [-4.32, 4.58, 22.26], [0.01, 6.15, 24.38], [-2.19, 1.6, 24.47], [-2.08, 3.04, 26.72], [-4.36, 4.35, 26.42], [0.4, 5.94, 28.65], [-1.55, 2.47, 29.31], [-2.93, 5.18, 41.04], [0.0, 6.09, 40.68], [-2.11, 7.04, 38.75], [-3.54, 1.81, 38.29], [-0.54, 5.88, 36.23], [-3.41, 6.73, 35.85], [0.35, 7.74, 33.77], [-1.82, 5.56, 33.41], [-3.89, 6.47, 31.39], [-1.02, 7.44, 31.04], [-9.41, 8.24, 41.04], [-6.48, 9.15, 40.68], [-8.59, 10.1, 38.75], [-10.02, 4.87, 38.29], [-7.02, 8.94, 36.23], [-9.89, 9.79, 35.85], [-6.14, 10.77, 33.76], [-8.3, 8.61, 33.35], [-10.41, 9.62, 31.3], [-7.57, 10.55, 31.04], [-3.65, 8.24, 41.04], [-5.04, 3.04, 40.68], [-7.15, 3.99, 38.75], [-4.26, 4.87, 38.29], [-5.58, 2.83, 36.23], [-4.13, 9.79, 35.85], [-4.7, 4.68, 33.78], [-2.55, 8.63, 33.43], [-4.61, 9.55, 31.25], [-6.06, 4.3, 31.06], [2.83, 5.18, 41.04], [-11.52, 6.09, 40.68], [-0.67, 0.93, 38.75], [-10.74, 7.92, 38.29], [-12.06, 5.88, 36.23], [2.35, 6.73, 35.85], [-11.2, 7.74, 33.7], [3.95, 5.58, 33.39], [1.86, 6.49, 31.2], [0.42, 1.39, 30.87], [-8.69, 5.18, 41.04], [-5.76, 6.09, 40.68], [-7.87, 7.04, 38.75], [-4.98, 7.92, 38.29], [-6.3, 5.88, 36.23], [-9.17, 6.73, 35.85], [-5.43, 7.74, 33.76], [-7.59, 5.53, 33.41], [-9.69, 6.46, 31.34], [-6.8, 7.27, 31.03], [-2.21, 2.13, 41.04], [0.72, 3.04, 40.68], [-1.39, 3.99, 38.75], [1.5, 4.87, 38.29], [0.18, 2.83, 36.23], [-2.69, 3.68, 35.85], [1.07, 4.73, 33.79], [-1.08, 2.53, 33.42], [-3.18, 3.49, 31.3], [-0.31, 4.41, 31.1]], "largest_force_eV_per_A": 0.078}, "notes_on_the_results": {"warnings": ["The Fermi level has reached r²SCAN's own conduction band, whose carriers hold it back, so the barriers are less sure. The edges are read just behind the relaxed atoms.", "A negative barrier's size isn't reliable, since the edges were corrected after the charge had settled, and the k-mesh misses the band's extremum. It means that there is little or no barrier, and that the other is about the gap.", "The joined cell has rearranged, moving an atom of Se in CdSe by 1.5 Å, and another search could end elsewhere.", "The crystals have begun to react or mix, and the values include that. These atoms have lost at least half of their shortest bonds to their own crystal, and are bonded to the other: 1 Se of CdSe (from Cd to Hf) and 2 Cd of CdSe (from Se to Hf)."]}, "run_times": ["structure search with the learned potential PET-MAD and D3 (148 atoms): 239 s on 16 vCPUs (AMD EPYC).", "r²SCAN+rVV10 potentials and edges of a bulk crystal in our DFT code (2 atoms): 6 s on 16 vCPUs (Intel Xeon).", "HSE06 band edges of a bulk crystal in our DFT code (2 atoms): 11 s on 16 vCPUs (Intel Xeon).", "r²SCAN+rVV10 relaxation of a slab in our DFT code, 3 runs (60 to 148 atoms): 106 to 1,715 s each on 16 vCPUs (Intel Xeon).", "r²SCAN+rVV10 single point of a slab in our DFT code, 3 runs (60 to 148 atoms): 124 to 1,217 s each on 16 vCPUs (AMD EPYC, Intel Xeon)."]}